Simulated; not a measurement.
{"title": "Ordered monolayers of R–PO(OH)₂ (R = 11-aminoundecyl) on bare Pt(111)", "method": "Plane-wave PAW DFT in VASP 6.6.1, at 0 K with no vibrations. rev-vdW-DF2 relaxed the structures, and r²SCAN+rVV10, optB88-vdW and BEEF-vdW are single points on those. The three vdW-DFs use VASP's recommended PAW datasets at 500 eV, and r²SCAN+rVV10 harder ones at 600 eV. The single points have real-space projectors, a dipole correction and on a metal a finer mesh of k-points than the relaxations. Smearing is Gaussian, of 0.15 eV on a metal and otherwise 0.03, and energies are extrapolated to none. At each density, rigid molecules with extended chains were packed from random starts, the learned potential PET-MAD-S with D3 relaxed and varied the best of those, and DFT relaxed the lowest few. The free molecule is the lowest of up to four conformers, with its chain extended. A second search on the potential began from the lowest arrangements of the heads and their protons that it had found with ethyl tails. Where a layer seemed to lie too high it had a further start, which was built from a like layer with another tail or on a like face, or came from a longer search on the potential.", "known_errors": "This kind of calculation missed our marks against measured monolayers, each of which was compared at its measured density, or else at the one with the lowest energy per molecule. For 33 layers the change of work function was off by 0.5 to 0.6 eV (69 to 87%, by the functional), mostly too negative, which is about as poor as guessing one value. Only 8 of those were measured from a clean face, and there rev-vdW-DF2 was off by 0.4 eV (56%). The tilts of 22 were off by 23° (109%), mostly too large. The thicknesses of 13 were off by 18%, and the densities of 18 by 19%, both mostly too small. The energies are unchecked. A second, harder search of 55 random layers found a packing over 0.1 eV lower for 3 of them, by up to 0.3 eV (16%). It moved their changes of work function, which depend strongly on the packing, by about 0.14 eV (12%) on average, and by up to 1.6 eV. Finer k-points moved 16 layers' energies by at most 0.02 eV (0.3% on average). The layer is a perfect crystal with at most three molecules in its cell, on a flat face. So small a cell can space the heads unevenly, which overstates a layer's crowding. A real layer has disordered chains, domains and pinholes, and may rebuild the face, as thiolates do on Cu, Ag and Au by binding adatoms. The search started from the stated form of the head, with acidic protons free to move, so another form may be lower. No barrier to forming the layer, or to its falling apart, was calculated. The energies leave out the entropy that a gas loses on binding, and any solvent, so they don't by themselves say which density forms. ", "face": {"name": "bare Pt(111)", "made": "The slab was cut from the bulk crystal, with 4 atomic layers. The lowest 2 are held at the bulk's places. It keeps the lattice constants of r²SCAN+rVV10, and was relaxed again in each layer's own cell."}, "molecule": {"formula": "C₁₁H₂₆NO₃P", "smiles": "OP(=O)(O)CCCCCCCCCCCN", "R": "11-aminoundecyl"}, "equation": "R–PO(OH)₂ → RPO₃H* + ½ H₂", "notation": "* marks what is on the face, and a negative energy is downhill from the clean face and the gas. A tilt is from the face's normal, and the thickness runs from the clean face's highest atom to each molecule's highest, both other than H, and is averaged over the cell's molecules. The change of work function is that of the vacuum level over the face, against that under the slab.", "layers": [{"molecules_per_nm²": 5.0, "area_per_molecule_Å²": 20.0, "molecules_in_the_cell": 1, "k_points": "10×10", "energy_of_the_equation_per_molecule_eV": {"rev-vdW-DF2": -1.73, "r²SCAN+rVV10": -2.03, "optB88-vdW": -2.28, "BEEF-vdW": -0.85}, "energy_per_area_in_rev-vdW-DF2_eV_per_nm²": -8.6, "change_of_work_function_eV": {"rev-vdW-DF2": -3.25, "r²SCAN+rVV10": -3.2, "optB88-vdW": -3.18, "BEEF-vdW": -3.0}, "work_function_of_the_clean_slab_eV": {"rev-vdW-DF2": 5.98, "r²SCAN+rVV10": 5.84, "optB88-vdW": 5.99, "BEEF-vdW": 5.92}, "tilt_of_each_tail_degrees": [33], "thickness_Å": 15.9, "gauche_bonds_within_the_cell's_tails": 0, "each_molecule's_bonds_to_the_face_Å": ["O–Pt 2.14, O–Pt 2.21"], "packings_relaxed_with_the_potential": 225, "DFT's_other_packings_above_it_eV_per_molecule": [0.03, 0.05], "notes_on_the_results": {"doubts": ["One of the face's Pt has moved by 1.0 Å under the layer, and the values include that change of the face."]}}, {"molecules_per_nm²": 4.28, "area_per_molecule_Å²": 23.4, "molecules_in_the_cell": 2, "k_points": "4×9", "energy_of_the_equation_per_molecule_eV": {"rev-vdW-DF2": -1.73, "r²SCAN+rVV10": -1.93, "optB88-vdW": -2.22, "BEEF-vdW": -1.11}, "energy_per_area_in_rev-vdW-DF2_eV_per_nm²": -7.4, "change_of_work_function_eV": {"rev-vdW-DF2": -2.88, "r²SCAN+rVV10": -2.86, "optB88-vdW": -2.83, "BEEF-vdW": -2.66}, "work_function_of_the_clean_slab_eV": {"rev-vdW-DF2": 5.99, "r²SCAN+rVV10": 5.84, "optB88-vdW": 6.0, "BEEF-vdW": 5.92}, "tilt_of_each_tail_degrees": [39, 40], "thickness_Å": 15.0, "gauche_bonds_within_the_cell's_tails": 0, "each_molecule's_bonds_to_the_face_Å": ["O–Pt 2.15, O–Pt 2.20", "O–Pt 2.11, O–Pt 2.18"], "packings_relaxed_with_the_potential": 236, "DFT's_other_packings_above_it_eV_per_molecule": [0.03, 0.2, 0.23]}, {"molecules_per_nm²": 3.75, "area_per_molecule_Å²": 26.7, "molecules_in_the_cell": 1, "k_points": "8×9", "energy_of_the_equation_per_molecule_eV": {"rev-vdW-DF2": -1.81, "r²SCAN+rVV10": -2.05, "optB88-vdW": -2.33, "BEEF-vdW": -1.08}, "energy_per_area_in_rev-vdW-DF2_eV_per_nm²": -6.8, "change_of_work_function_eV": {"rev-vdW-DF2": -2.18, "r²SCAN+rVV10": -2.13, "optB88-vdW": -2.13, "BEEF-vdW": -1.98}, "work_function_of_the_clean_slab_eV": {"rev-vdW-DF2": 5.99, "r²SCAN+rVV10": 5.84, "optB88-vdW": 6.0, "BEEF-vdW": 5.92}, "tilt_of_each_tail_degrees": [51], "thickness_Å": 12.6, "gauche_bonds_within_the_cell's_tails": 0, "each_molecule's_bonds_to_the_face_Å": ["O–Pt 2.14, O–Pt 2.20"], "packings_relaxed_with_the_potential": 239, "DFT's_other_packings_above_it_eV_per_molecule": [0.02]}], "between_the_densities": {"molecules_per_nm²_with_the_lowest_energy_per_molecule": {"rev-vdW-DF2": 3.75, "r²SCAN+rVV10": 3.75, "optB88-vdW": 3.75, "BEEF-vdW": 4.28}, "one_density_is_within_0.05_eV_of_the_lowest_in_every_method": true, "energy_of_each_added_molecule_eV": {"from 3.75 to 4.28 per nm²": {"rev-vdW-DF2": -1.2, "r²SCAN+rVV10": -1.1, "optB88-vdW": -1.5, "BEEF-vdW": -1.4}, "from 4.28 to 5.00 per nm²": {"rev-vdW-DF2": -1.7, "r²SCAN+rVV10": -2.6, "optB88-vdW": -2.7, "BEEF-vdW": 0.7}}, "note": "An added molecule's energy is a small difference between two layers, which magnifies their errors several times."}, "structure_of_one_layer": {"molecules_per_nm²": 5.0, "cell_Å": [[-4.163, 2.404, 0.0], [0.0, -4.807, 0.0], [0.0, 0.0, 42.0]], "atoms_Å": ["Pt -1.39 -0.80 1.00 held", "Pt 0.00 -1.60 3.27 held", "Pt -2.78 0.34 5.61", "Pt -1.38 0.18 7.92", "Pt -2.78 1.60 1.00 held", "Pt -1.39 0.80 3.27 held", "Pt -4.18 2.74 5.56", "Pt -2.77 -2.22 7.86", "Pt 0.00 -3.21 1.00 held", "Pt -2.78 -1.60 3.27 held", "Pt -1.37 -2.06 5.56", "Pt -4.14 0.18 7.94", "O -1.22 0.17 10.05", "P -1.14 1.54 10.72", "O -0.11 2.52 10.14", "O -2.61 2.20 10.69", "C -0.74 1.28 12.46", "C -1.74 0.35 13.17", "C -1.27 -0.03 14.57", "C -2.24 -0.95 15.31", "C -1.74 -1.35 16.70", "C -2.70 -2.27 17.45", "C -2.21 -2.67 18.84", "C -3.17 -3.59 19.58", "C -2.68 -3.98 20.98", "C -3.63 -4.94 21.70", "C -3.16 -5.28 23.11", "N -4.05 -6.30 23.70", "H -3.32 1.50 10.54", "H 0.27 0.85 12.47", "H -0.70 2.27 12.95", "H -1.88 -0.56 12.56", "H -2.73 0.84 13.22", "H -1.10 0.89 15.17", "H -0.28 -0.52 14.50", "H -3.22 -0.45 15.40", "H -2.41 -1.86 14.71", "H -1.57 -0.44 17.31", "H -0.76 -1.84 16.61", "H -2.88 -3.18 16.84", "H -3.69 -1.78 17.54", "H -1.22 -3.16 18.75", "H -2.03 -1.76 19.44", "H -3.33 -4.51 18.98", "H -4.16 -3.11 19.66", "H -1.68 -4.44 20.91", "H -2.57 -3.06 21.59", "H -3.74 -5.87 21.12", "H -4.63 -4.48 21.75", "H -3.12 -4.34 23.70", "H -2.14 -5.69 23.08", "H -5.02 -5.97 23.69", "H -3.81 -6.46 24.69"]}, "run_times": ["rev-vdW-DF2 relaxation of a molecule in VASP, with the learned potential PET-MAD-S choosing the steps, 4 runs (42 atoms): 250 to 518 s each on 32 vCPUs (AMD EPYC, Intel Xeon).", "single points of a molecule in VASP, in rev-vdW-DF2, optB88-vdW, BEEF-vdW (42 atoms): 497 s on 32 vCPUs (AMD EPYC).", "single points of a molecule in VASP, in r²SCAN+rVV10 (42 atoms): 528 s on 32 vCPUs (Intel Xeon).", "rev-vdW-DF2 relaxation of a molecule in VASP, with the learned potential PET-MAD-S choosing the steps (2 atoms): 160 s on 8 vCPUs (AMD EPYC).", "single points of a molecule in VASP, in rev-vdW-DF2, optB88-vdW, BEEF-vdW (2 atoms): 206 s on 8 vCPUs (AMD EPYC).", "single points of a molecule in VASP, in r²SCAN+rVV10 (2 atoms): 183 s on 8 vCPUs (AMD EPYC).", "search over packings with the learned potential PET-MAD-S and D3, 12 runs (24 to 57 atoms): 118 to 313 s each on 16 vCPUs (AMD EPYC, Intel Xeon).", "rev-vdW-DF2 relaxation in VASP, with the learned potential PET-MAD-S choosing the steps, 11 runs (53 to 110 atoms): 489 to 9,973 s each on 32 vCPUs (AMD EPYC, Intel Xeon).", "rev-vdW-DF2 relaxation in VASP, with the learned potential PET-MAD-S choosing the steps, 7 runs (12 to 28 atoms): 938 to 1,659 s each on 16 vCPUs (AMD EPYC, Intel Xeon).", "single points in VASP, in rev-vdW-DF2, optB88-vdW, BEEF-vdW, 3 runs (53 to 110 atoms): 1,759 to 4,949 s each on 32 vCPUs (AMD EPYC, Intel Xeon).", "single points in VASP, in r²SCAN+rVV10, 6 runs (12 to 110 atoms): 1,917 to 11,924 s each on 32 vCPUs (AMD EPYC, Intel Xeon).", "single points in VASP, in rev-vdW-DF2, with spin, 3 runs (53 to 110 atoms): 516 to 2,111 s each on 32 vCPUs (AMD EPYC, Intel Xeon).", "single points in VASP, in rev-vdW-DF2, optB88-vdW, BEEF-vdW, 3 runs (12 to 28 atoms): 1,548 to 2,132 s each on 16 vCPUs (AMD EPYC).", "search over packings with the learned potential PET-MAD-S and D3, 6 runs (52 to 110 atoms): 319 to 725 s each on 32 vCPUs (AMD EPYC, Intel Xeon)."]}